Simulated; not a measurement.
{"series": "Reactions with PH3 in the gas: protolysis, by its H–PH2, at a precursor's MeCp", "what_changes": "the precursor, which may be a fragment of one or the product of its earlier exchanges, and may never have been made", "about": "These values are gathered from the members' own records, and the series may have further members that aren't given here. A pair of members is compared in the methods that have both. The methods disagree on it if two put it in opposite orders, each by more than any stated margin, and it's otherwise too close to tell if one is within that margin. Signs are counted likewise. A percentage is null where the mean size is within the margin. Agreement between methods doesn't show that they're right.", "quantities": [{"quantity": "the reaction's enthalpy at 298 K, in kJ/mol", "methods_and_checks": ["Single points in def2-TZVPD in PySCF, on ωB97X-D3(BJ) structures (or in a few cases ωB97X-V's) that the learned potential OrbMol-v2 proposed, with harmonic thermal terms. Each is one reaction of free molecules in the gas, which was listed by rule, and the pair may react faster in another way. Against measurements on small molecules, ωB97M-V missed three of our five marks. Its reaction enthalpies are off by 7 kJ/mol on average (8%) in 27 cases with no transition metal, which passed, and by 20 (24%) in 14 with one, which missed. Its 16 rates of abstraction are off threefold on average, which passed. Its 12 other rates are off twentyfold, and their changes between like cases by 106%, which missed. The worst are its only two of transition metals: Ti(NMe2)4 with NH3 is ten million times too slow, for no known reason, and Fe(CO)4 with H2, which changes spin, 20,000 times too fast. Its 20 activation energies are off by 7 kJ/mol (42%), which missed. In that order CCSD(T), which lacks that Ti case, is off by 6%, 16%, elevenfold, eightfold and 21%. Four more cases have no calculated rate. Nearly all the rates are of silanes and germanes, and none is of Mo, W, Ru, Rh or Ir, nor of an exchange between centres, a silylation, an addition to an oxo or a transfer of O."], "members": [{"member": "Pt(MeCp)(CH3)3 + PH3 → Pt(CH3)3(PH2) + MeCpH (MeCp is methylcyclopentadienyl, C6H7)", "note": "Its own record has doubts.", "ωB97M-V": 124.5, "PBE0-D3(BJ)": 111.3, "r²SCAN-D4": 107.9}, {"member": "Rh(MeCp)(chd) + PH3 → Rh(PH2)(chd) + MeCpH (MeCp is methylcyclopentadienyl, C6H7) (chd is 1,3-cyclohexadiene, C6H8)", "ωB97M-V": 177.6, "PW6B95-D3(BJ)": 170.3, "PBE0-D3(BJ)": 163.6, "r²SCAN-D4": 161.8}], "agreement": {"margin": 4.0, "all methods": {"on_each_member's_sign": {"agree": 2, "disagree": 0}, "on_each_pair's_order": {"agree": 1, "disagree": 0}}, "PBE0-D3(BJ) against ωB97M-V": {"on_each_member's_sign": {"agree": 2, "disagree": 0}, "on_each_pair's_order": {"agree": 1, "disagree": 0}, "mean_difference": -13.6, "mean_absolute_difference_as_percent_of_the_mean_size": 9.0, "mean_absolute_difference_in_changes_between_members_as_percent_of_their_mean_size": 1.5}, "r²SCAN-D4 against ωB97M-V": {"on_each_member's_sign": {"agree": 2, "disagree": 0}, "on_each_pair's_order": {"agree": 1, "disagree": 0}, "mean_difference": -16.2, "mean_absolute_difference_as_percent_of_the_mean_size": 10.7, "mean_absolute_difference_in_changes_between_members_as_percent_of_their_mean_size": 1.5}}}, {"quantity": "the enthalpy of the fastest path's highest saddle over the free reactants at 298 K, in kJ/mol", "methods_and_checks": ["Single points in def2-TZVPD in PySCF, on ωB97X-D3(BJ) structures (or in a few cases ωB97X-V's) that the learned potential OrbMol-v2 proposed, with harmonic thermal terms. Each is one reaction of free molecules in the gas, which was listed by rule, and the pair may react faster in another way. Against measurements on small molecules, ωB97M-V missed three of our five marks. Its reaction enthalpies are off by 7 kJ/mol on average (8%) in 27 cases with no transition metal, which passed, and by 20 (24%) in 14 with one, which missed. Its 16 rates of abstraction are off threefold on average, which passed. Its 12 other rates are off twentyfold, and their changes between like cases by 106%, which missed. The worst are its only two of transition metals: Ti(NMe2)4 with NH3 is ten million times too slow, for no known reason, and Fe(CO)4 with H2, which changes spin, 20,000 times too fast. Its 20 activation energies are off by 7 kJ/mol (42%), which missed. In that order CCSD(T), which lacks that Ti case, is off by 6%, 16%, elevenfold, eightfold and 21%. Four more cases have no calculated rate. Nearly all the rates are of silanes and germanes, and none is of Mo, W, Ru, Rh or Ir, nor of an exchange between centres, a silylation, an addition to an oxo or a transfer of O."], "members": [{"member": "Pt(MeCp)(CH3)3 + PH3 → Pt(CH3)3(PH2) + MeCpH (MeCp is methylcyclopentadienyl, C6H7)", "note": "Its own record has doubts.", "ωB97M-V": 99.2, "PW6B95-D3(BJ)": 86.9, "PBE0-D3(BJ)": 60.5, "r²SCAN-D4": 51.6}, {"member": "Rh(MeCp)(chd) + PH3 → Rh(PH2)(chd) + MeCpH (MeCp is methylcyclopentadienyl, C6H7) (chd is 1,3-cyclohexadiene, C6H8)", "ωB97M-V": 131.8, "PW6B95-D3(BJ)": 122.3, "PBE0-D3(BJ)": 96.6, "r²SCAN-D4": 88.0}], "agreement": {"margin": 4.0, "all methods": {"on_each_member's_sign": {"agree": 2, "disagree": 0}, "on_each_pair's_order": {"agree": 1, "disagree": 0}}, "PW6B95-D3(BJ) against ωB97M-V": {"on_each_member's_sign": {"agree": 2, "disagree": 0}, "on_each_pair's_order": {"agree": 1, "disagree": 0}, "mean_difference": -10.9, "mean_absolute_difference_as_percent_of_the_mean_size": 9.4, "mean_absolute_difference_in_changes_between_members_as_percent_of_their_mean_size": 8.6}, "PBE0-D3(BJ) against ωB97M-V": {"on_each_member's_sign": {"agree": 2, "disagree": 0}, "on_each_pair's_order": {"agree": 1, "disagree": 0}, "mean_difference": -37.0, "mean_absolute_difference_as_percent_of_the_mean_size": 32.0, "mean_absolute_difference_in_changes_between_members_as_percent_of_their_mean_size": 10.7}, "r²SCAN-D4 against ωB97M-V": {"on_each_member's_sign": {"agree": 2, "disagree": 0}, "on_each_pair's_order": {"agree": 1, "disagree": 0}, "mean_difference": -45.7, "mean_absolute_difference_as_percent_of_the_mean_size": 39.6, "mean_absolute_difference_in_changes_between_members_as_percent_of_their_mean_size": 11.7}}}]}